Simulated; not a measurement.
{"property": "how strain changes a point defect's energies", "host": "fluorite-type CaF2", "formula": "CaF2", "defect": "Na on a site of Ca paired with an interstitial H", "symbol": "Na_Ca–H_i", "method": "Plane-wave PAW DFT, in a supercell of 120 sites with one k-point away from Γ, Gaussian smearing of 0.01 eV and no symmetry, at 0 K and without vibrations, dispersion or spin–orbit coupling. Each charge starts from its own lowest site, structure and spin, which a search of many sites, rebonded shapes and random moves had found in r²SCAN and HSE06, without strain and with an older build. HSE06 relaxed the atoms to 0.005 eV/Å without strain, and to 0.01 at each strain of the series. DD-r²SCAN and r²SCAN each moved the atoms again, without strain. Each method has its own lattice and elastic constants, and its cutoff's middle is 510 eV in HSE06, 570 eV in DD-r²SCAN and 570 eV in r²SCAN. DD-r²SCAN is a dielectric-dependent global hybrid on r²SCAN, whose 45.6% of exact exchange is the inverse of r²SCAN's optical permittivity. G₀W₀ gives only the slope of the host's gap, on r²SCAN's orbitals and lattice and among 4×4×4 k-points. Each relaxed cell was searched for lower electronic states, with an open shell's net spin held. A strained one starts from the unstrained structure and magnetic order, so another form may come lower under strain. Dipoles come from the stress less the perfect supercell's, averaged over the defect's own symmetry. Charged formation energies have Kumagai and Oba's correction, with r²SCAN's static permittivity and its slope in the strain. Their dipoles take the band edge's own slope, in place of the program's estimated offset.", "known_error": "Against measurements, and as a share of their mean size, HSE06 missed the volumes of 12 dopants in Si, Ge, GaAs and diamond by 20% on average, the pressure shifts of 16 levels in Si, Ge, GaAs and InP by 19%, and the traceless dipoles of 6 defects in Si and diamond by 26%, with every clear sign right. Most of those levels' shifts are largely the band's own. No other host was checked, and so no oxide or nitride.", "definitions": "Strain and stress are positive in tension. The conventional cell's a lies along x and its b in the plane of x and y, and tensors are listed as xx, yy, zz, yz, xz and xy. The elastic dipole is minus the formation energy's slope in the strain, with the atoms' chemical potentials fixed. The relaxation volume is that energy's slope in the pressure, where 1 Å³ is 6.24 meV/GPa. It's the crystal's change of volume at a fixed number of sites. An atom's listed neighbours are only its nearest, and may leave out bonds that are over about a tenth longer. A charged defect's values depend on where its electrons go, and have the Fermi level tied to the valence band's top unless they name the conduction band. Where a strain splits either edge, dipoles and slopes take its mean, while the series takes the highest valence state and the lowest conduction one. Under biaxial strain the crystal is a film on the named plane with a free face, and under uniaxial stress a bar along the named direction with free sides, both by linear elasticity. Slopes are for the printed orientation under each equivalent plane or direction. The series takes at each sign the one that lowers the energy most, as if the defect could turn. Each charge is oriented and turned by itself, so the difference of two charges' printed slopes needn't be a level's.", "notes": ["By the search it can also take the charge -2, at which it wasn't strained.", "All the methods share a supercell and k-point that needn't have the host's symmetry. Where an unpaired electron has nearly equal orbitals to choose from, that can pick one or turn the dipole."], "host_crystal": {"space_group": "Fm-3m", "a_b_c_Å": {"HSE06": [5.468, 5.468, 5.468], "DD-r²SCAN": [5.404, 5.404, 5.404], "r²SCAN": [5.438, 5.438, 5.438]}, "volume_per_atom_Å3": {"HSE06": 13.62, "DD-r²SCAN": 13.15, "r²SCAN": 13.4}, "bulk_modulus_GPa": {"HSE06": 83, "DD-r²SCAN": 95, "r²SCAN": 89}, "elastic_constants_in_HSE06_GPa": {"C11": 165, "C12": 43, "C44": 32}, "band_gap_eV": {"HSE06": 9.34, "DD-r²SCAN": 12.89, "r²SCAN": 8.03}, "gap_under_pressure_meV_per_GPa": {"HSE06": 76.0, "DD-r²SCAN": 70.9, "r²SCAN": 67.1, "G₀W₀": 65.9}, "dipole_to_add_per_unit_charge_for_the_conduction_band_in_HSE06_eV": [6.3, 6.3, 6.3, 0.0, 0.0, 0.0]}, "states": [{"charge": 1, "net_spin_μB": 1, "structure_in_HSE06": {"point_group_within_0.04_Å": "1", "in_words": "One Na has 8 F at 2.21 to 2.64 Å and 1 H at 2.26 Å, and lies 0.52 Å from a site of Ca, which in the perfect crystal has 8 neighbours at a mean 2.37 Å. One H lies between the sites, with 2 F at 1.13 Å. The host's other largest moves are F by 0.51 Å. The largest moments, in μB, are 0.49 on F and 0.48 on F.", "nearest_atoms_Å": ["Na -0.92 -0.04 -0.66", "H 0.92 0.04 0.66", "F 0.97 1.16 0.74", "F 0.95 -1.08 0.74", "F -1.87 -1.49 -2.04", "F -1.85 1.43 -2.03", "F -1.83 -1.45 0.85", "F -1.82 1.40 0.84", "F 0.89 0.85 -1.89", "F 0.91 -1.09 -1.92"]}, "Bader_charges_and_volumes_in_HSE06": "Na +0.90 e and 7.7 Å³; H +0.73 e and 0.8 Å³; the perfect host's Ca +1.71 e and 11.4 Å³; the perfect host's F -0.86 e and 14.6 Å³", "elastic_dipole_eV": {"HSE06": [6.8, -1.4, 6.8, 0.2, 1.8, 0.2], "DD-r²SCAN": [6.3, -2.1, 6.4, 0.2, 1.9, 0.2], "r²SCAN": [6.3, -2.4, 6.5, 0.1, 1.9, 0.2]}, "relaxation_volume_Å3": {"HSE06": 7.8, "DD-r²SCAN": 6.0, "r²SCAN": 6.2}, "relaxation_volume_with_the_Fermi_level_at_the_conduction_band_Å3": {"HSE06": 20.0, "DD-r²SCAN": 17.4, "r²SCAN": 17.0}, "slopes_of_the_formation_energy": {"meV_per_%_of_biaxial_strain": {"(0 0 1), (1 0 0)": {"HSE06": -19, "DD-r²SCAN": -7, "r²SCAN": -4}, "(0 1 0)": {"HSE06": -143, "DD-r²SCAN": -140, "r²SCAN": -142}}, "meV_per_%_of_strain_under_uniaxial_stress": {"[1 1 0], [0 1 1]": {"HSE06": -8, "DD-r²SCAN": -4, "r²SCAN": -3}, "[1 -1 0], [0 1 -1]": {"HSE06": -1, "DD-r²SCAN": 1, "r²SCAN": 1}, "[1 0 -1]": {"HSE06": -10, "DD-r²SCAN": -11, "r²SCAN": -10}, "[1 0 1]": {"HSE06": -64, "DD-r²SCAN": -66, "r²SCAN": -65}}}}, {"charge": 0, "net_spin_μB": 0, "structure_in_HSE06": {"point_group_within_0.1_Å": "mm2", "in_words": "One Na has 1 H at 2.20 Å, 2 F at 2.22 Å and 6 F at 2.45 to 2.56 Å, and lies 0.39 Å from a site of Ca, which in the perfect crystal has 8 neighbours at a mean 2.37 Å. One H lies between the sites, with 2 F at 1.12 to 1.13 Å.", "nearest_atoms_Å": ["Na -0.78 0.01 -0.78", "H 0.78 -0.01 0.78", "F 0.84 1.11 0.84", "F 0.84 -1.13 0.84", "F -1.98 -1.43 -1.98", "F -1.98 1.44 -1.98", "F -1.91 1.42 0.88", "F 0.88 1.42 -1.90", "F 0.88 -1.42 -1.90", "F -1.90 -1.42 0.89"]}, "Bader_charges_and_volumes_in_HSE06": "Na +0.91 e and 8.0 Å³; H +0.73 e and 0.8 Å³", "elastic_dipole_eV": {"HSE06": [3.8, 0.2, 3.8, 0.0, 1.8, 0.0], "DD-r²SCAN": [3.3, -0.3, 3.3, 0.0, 2.0, 0.0], "r²SCAN": [3.3, -0.2, 3.3, 0.0, 1.8, 0.0]}, "relaxation_volume_Å3": {"HSE06": 5.0, "DD-r²SCAN": 3.6, "r²SCAN": 3.9}, "slopes_of_the_formation_energy": {"meV_per_%_of_biaxial_strain": {"(0 0 1), (1 0 0)": {"HSE06": -21, "DD-r²SCAN": -11, "r²SCAN": -13}, "(0 1 0)": {"HSE06": -75, "DD-r²SCAN": -69, "r²SCAN": -68}}, "meV_per_%_of_strain_under_uniaxial_stress": {"[1 1 0], [1 -1 0], [0 1 1], [0 1 -1]": {"HSE06": -5, "DD-r²SCAN": -3, "r²SCAN": -3}, "[1 0 -1]": {"HSE06": 7, "DD-r²SCAN": 10, "r²SCAN": 9}, "[1 0 1]": {"HSE06": -46, "DD-r²SCAN": -48, "r²SCAN": -45}}}}], "levels": [{"transition": "(+1/0)", "notes": ["In r²SCAN it lies outside the gap."], "above_the_valence_band_eV": {"HSE06": 0.78, "DD-r²SCAN": 2.76, "r²SCAN": -0.19}, "growth_of_its_distance_from_the_valence_band_meV_per_GPa": {"HSE06": -17, "DD-r²SCAN": -15, "r²SCAN": -15}, "growth_of_its_distance_from_the_conduction_band_meV_per_GPa": {"HSE06": 93, "DD-r²SCAN": 86, "r²SCAN": 82}}], "agreement_of_the_methods": "Each of the defect's volumes and slopes has 3 methods. Of the 14 that aren't close to zero, they agree on every sign, and their range is a median 15% of the largest size. They agree on the order of the charges' volumes.", "series_in_HSE06": {"hydrostatic_pressure": {"volume_change_%": [-1.5, 0.0, 1.5], "pressure_GPa": [1.3, 0.0, -1.21], "band_gap_eV": [9.437, 9.341, 9.246], "charge_+1": {"change_in_formation_energy_meV": [59, 0, -65], "the_same_at_the_conduction_band_meV": [155, 0, -160], "mean_distance_from_Na_to_its_6_nearest_F_Å": [2.279, 2.295, 2.313], "mean_distance_from_H_to_its_2_nearest_F_Å": [1.127, 1.129, 1.129]}, "charge_0": {"change_in_formation_energy_meV": [37, 0, -41], "mean_distance_from_Na_to_its_1_nearest_H_Å": [2.184, 2.201, 2.219], "mean_distance_from_H_to_its_2_nearest_F_Å": [1.124, 1.125, 1.126]}, "(+1/0)_above_the_valence_band_eV": [0.761, 0.783, 0.807]}, "biaxial_strain_on_(0 0 1)_unless_another_is_named": {"strain_%": [-2.0, -1.0, 0.0, 1.0, 2.0], "stress_GPa": [-3.94, -1.91, 0.0, 1.8, 3.49], "volume_change_per_unit_strain": 1.48, "band_gap_eV": [9.45, 9.402, 9.341, 9.188, 9.03], "rise_of_the_valence_top_beyond_its_mean_slope_meV": [63, 29, 0, 56, 113], "charge_+1": {"plane": ["(0 0 1)", "(0 0 1)", null, "(0 1 0)", "(0 1 0)"], "change_in_formation_energy_meV": [72, 41, 0, -90, -188], "the_same_at_the_conduction_band_meV": [182, 102, 0, -243, -499], "mean_distance_from_Na_to_its_6_nearest_F_Å": [2.268, 2.281, 2.295, 2.312, 2.33], "mean_distance_from_H_to_its_2_nearest_F_Å": [1.124, 1.126, 1.129, 1.128, 1.128]}, "charge_0": {"plane": ["(0 0 1)", "(0 0 1)", null, "(0 1 0)", "(0 1 0)"], "change_in_formation_energy_meV": [25, 16, 0, -78, -164], "mean_distance_from_Na_to_its_1_nearest_H_Å": [2.178, 2.189, 2.201, 2.229, 2.258], "mean_distance_from_H_to_its_2_nearest_F_Å": [1.122, 1.124, 1.125, 1.125, 1.125]}, "(+1/0)_above_the_valence_band_eV": [0.735, 0.758, 0.783, 0.795, 0.807]}, "uniaxial_stress_along_[1 1 0]_unless_another_is_named": {"strain_%": [-1.0, 0.0, 1.0], "stress_GPa": [-0.98, 0.0, 0.94], "volume_change_per_unit_strain": 0.38, "band_gap_eV": [9.358, 9.341, 9.302], "rise_of_the_valence_top_beyond_its_mean_slope_meV": [7, 0, 14], "charge_+1": {"direction": ["[1 -1 0]", null, "[1 0 1]"], "change_in_formation_energy_meV": [6, 0, -50], "the_same_at_the_conduction_band_meV": [23, 0, -89], "mean_distance_from_Na_to_its_6_nearest_F_Å": [2.29, 2.295, 2.291], "mean_distance_from_H_to_its_2_nearest_F_Å": [1.128, 1.129, 1.129]}, "charge_0": {"direction": ["[1 0 -1]", null, "[1 0 1]"], "change_in_formation_energy_meV": [-8, 0, -46], "mean_distance_from_Na_to_its_1_nearest_H_Å": [2.217, 2.201, 2.231], "mean_distance_from_H_to_its_2_nearest_F_Å": [1.125, 1.125, 1.125]}, "(+1/0)_above_the_valence_band_eV": [0.769, 0.783, 0.787]}}, "run_times": ["HSE06 relaxation and search for lower states of the perfect supercell, in the DFT code (120 atoms): 22 s on one H200.", "HSE06 relaxation and search for lower states, in the DFT code, 2 runs (121 atoms): 25 to 34 s each on one H100.", "HSE06 relaxations and searches for lower states under strain of the perfect supercell, in the DFT code, 5 runs (120 atoms): 34 to 66 s each on one H200.", "HSE06 relaxations and searches for lower states under strain of the perfect supercell, in the DFT code (120 atoms): 7,676 s on 8 vCPUs (Intel Xeon).", "HSE06 relaxations and searches for lower states under strain, in the DFT code, 2 runs (121 atoms): 173 to 185 s each on one H100.", "DD-r²SCAN relaxation and search for lower states of the perfect supercell, in the DFT code (120 atoms): 37 s on one H200.", "DD-r²SCAN relaxation and search for lower states, in the DFT code, 2 runs (121 atoms): 35 to 63 s each on one H100.", "r²SCAN relaxation and search for lower states of the perfect supercell, in the DFT code (120 atoms): 142 s on 8 vCPUs (AMD EPYC).", "r²SCAN relaxation and search for lower states, in the DFT code, 2 runs (121 atoms): 159 to 441 s each on 8 vCPUs (AMD EPYC 9755, Intel Xeon)."]}